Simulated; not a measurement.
{"material": "F-43m BAs(110) on P4mm PbTiO₃(100)", "family": "junctions of semiconductors and insulators", "design": {"substrate": "PbTiO3", "film": "BAs", "fit": 1}, "method": "One abrupt interface between two stoichiometric slabs in vacuum, at 0 K, with the film strained to the substrate. Indices are on the axes of each space group's standard setting. Each crystal was relaxed beforehand in r²SCAN+rVV10 in VASP. The learned potential PET-MAD ranked its faces and endings, and with D3 chose the arrangement, and but for magnetic metals and some other magnets set the film's thinning and inner displacements and each slab's far face, which DFT holds as they are. r²SCAN+rVV10 in our DFT code (PAW, 480 eV, dipole correction) relaxed up to 6 Å on each side of the interface, and the same atoms of each slab alone, for up to three pairs of endings. The values are those of the pair with the highest work of separation less the cost of its two cuts, which is the potential's less what the bare slabs gain in DFT. Band edges are those of the unstrained bulk crystals in HSE06, plus any spin–orbit shift from r²SCAN in VASP, lined up by the atoms' potentials in each slab's middle, and followed to the interface along any field there.", "check_against_measurements": {"summary": "The valence offsets were compared with published measurements on 103 pairs, whatever face was measured, and the conduction offsets on 40, many of them derived from measured gaps. They were 0.91 and 0.93 eV off (root mean square). Half of the valence offsets were within 0.38 eV, but 19 missed by over 1 eV, and the worst by 3.9 eV. Sorted afterwards, those with a face that is said to be made neutral by a partly filled plane, or with a warning of a field, did no better than predicting no change, and those with a gap of over 6 eV were about 1.2 eV off. The work and the dipole are unchecked. About a fifth of the library was added after this comparison: most of its magnets, ordered alloys and semimetals, every crystal of over 24 atoms, and those with Pr, Nd or a noble gas.", "properties": {"valence offset": {"bar": "missed, with a mean error in a change of 0.92 eV, against a bar of 0.35 and 1.76 for predicting no change", "least_change_taken_as_resolved": "0.95 eV"}, "conduction offset": {"bar": "missed, with a mean error in a change of 0.70 eV, against a bar of 0.35 and 1.42 for predicting no change", "least_change_taken_as_resolved": "0.95 eV"}}}, "known_limit": "Our DFT code often warns that a k-mesh, which is shifted off Γ, lacks the crystal's symmetry. For 107 bulk crystals with that warning, the HSE06 gaps were within 0.1 eV of VASP's. Its effect on the slabs is untested.", "warnings": ["Nothing tests how far the two crystals would react in time, or whether this interface could be grown. Other faces, endings or oxygen contents can give very different values."], "caution": "Some of these results are doubtful; see the notes after them.", "substrate": {"formula": "PbTiO3", "space_group": "P4mm", "lattice_lengths_A": [3.895, 3.895, 4.133], "face": "(100)", "cells_in_the_ending": 1, "outer_planes_before_relaxing": "TiO₂, PbO at 1.9 Å", "on_the_relaxed_bare_face": "each element's outermost atom lies at a depth of 0.0 Å for O, 0.2 Å for Ti and 1.8 Å for Pb", "hse06_gap_eV": 2.86, "r2scan_rvv10_gap_without_spin_orbit_coupling_eV": 2.0, "spin_orbit_coupling_included": true, "bare_ionisation_energy_eV": 6.13, "bare_electron_affinity_eV": 3.27}, "film": {"formula": "BAs", "space_group": "F-43m", "lattice_lengths_A": [4.78, 4.78, 4.78], "face": "(110)", "cells_in_the_ending": 1, "outer_planes_before_relaxing": "BAs, BAs at 1.7 Å", "on_the_relaxed_bare_face": "each element's outermost atom lies at a depth of 0.0 Å for As and 0.5 Å for B", "note": "The lattice lengths are the unstrained crystal's, and the bare levels the strained film's.", "hse06_gap_eV": 1.75, "r2scan_rvv10_gap_without_spin_orbit_coupling_eV": 1.34, "spin_orbit_coupling_included": true, "bare_ionisation_energy_eV": 5.43, "bare_electron_affinity_eV": 3.68}, "fit": "5 cells of BAs(110) on 5 of PbTiO₃(100), with [1-1-2] along [011], in 80.5 Å² and 265 atoms; the film is strained by +2.7% and −3.0% in the plane and +0.4% along its normal", "values": {"valence_offset_eV": 1.69, "conduction_offset_eV": 0.59, "work_of_separation_J_per_m2": 0.81, "shortest_distance_across_A": 1.4, "interface_dipole_eV": 0.99, "alignment": "staggered (type II), with the lower conduction edge in PbTiO₃ and the higher valence edge in BAs"}, "standard_errors": {}, "definitions": {"valence_offset_eV": "The film's valence edge less the substrate's.", "conduction_offset_eV": "The film's conduction edge less the substrate's.", "work_of_separation_J_per_m2": "The energy to part the interface into two relaxed slabs, with the film still strained.", "shortest_distance_across_A": "The shortest distance between an atom of the substrate and one of the film.", "interface_dipole_eV": "How far joining raises the film's levels against the substrate's, from where a common vacuum level puts them."}, "search": ["the learned potential PET-MAD, with D3's dispersion, relaxed 32 placings of 2 pairs of endings, and has a work of separation of 0.88 J/m² for this one", "PbTiO₃ ends, before relaxing and in one cell of its face, in TiO₂, PbO at 1.9 Å", "BAs ends, before relaxing and in one cell of its face, in BAs, BAs at 1.7 Å"], "other_endings": ["in the same DFT with PbTiO₃ ending in PbO, TiO₂ at 1.9 Å, which ranks 0.50 J/m² behind: valence offset −0.21 eV, conduction offset −1.31 eV, dipole +0.09 eV and work of separation 0.31 J/m², with a bare ionisation energy of 5.13 eV for PbTiO₃ and As–Pb nearest across (its joined cell's furthest atom, of B, moved 0.48 Å)"], "bonding": "shortest distance across 1.40 Å (B–O, the film's atom first); contacts within 1.17 times their covalent radii and 0.7 Å of both atoms' shortest: B–O 1.2 per nm² at 1.40 Å, As–Ti 5.0 per nm² at 2.82–3.18 Å", "structure": {"cell_A": [[3.895, 4.133, 0.0], [-11.686, 8.266, 0.0], [0.0, 0.0, 56.0]], "symbols": "Pb O Ti O O Pb O Ti O O Pb O Ti O O Pb O Ti O O Pb O Ti O O Pb O Ti O O Pb O Ti O O Pb O Ti O O Pb O Ti O O Pb O Ti O O Pb O Ti O O Pb O Ti O O Pb O Ti O O Pb O Ti O O Pb O Ti O O Pb O Ti O O Pb O Ti O O Pb O Ti O O Pb O Ti O O Pb O Ti O O Pb O Ti O O Pb O Ti O O Pb O Ti O O Pb O Ti O O Pb O Ti O O B As B As B As B As B As B As B As B As B As B As B As B As B As B As B As B As B As B As B As B As B As B As B As B As B As B As B As B As B As B As B As B As B As B As B As B As B As B As B As B As B As B As B As B As B As B As B As B As B As B As B As B As B As B As B As B As B As B As B As B As B As B As B As B As B As B As B As B As B As B As", "substrate_atoms": 125, "positions_from_the_learned_potential_A": [[-7.78, 8.09, 6.76], [-5.85, 10.85, 6.75], [-5.84, 10.48, 8.6], [-5.85, 8.7, 8.61], [-7.79, 10.84, 8.63], [-7.78, 8.25, 10.63], [-5.85, 10.82, 10.61], [-5.84, 10.5, 12.54], [-5.84, 8.71, 12.54], [-7.79, 10.81, 12.54], [-7.79, 8.28, 14.49], [-5.84, 10.81, 14.49], [-5.84, 10.5, 16.43], [-5.84, 8.71, 16.43], [-7.79, 10.81, 16.43], [-7.79, 8.28, 18.38], [-5.84, 10.81, 18.38], [-5.81, 10.58, 20.36], [-5.81, 8.81, 20.38], [-7.73, 10.91, 20.38], [-7.66, 8.41, 22.11], [-9.6, 6.87, 22.33], [-9.49, 7.15, 24.33], [-5.86, 10.48, 25.92], [-7.66, 10.95, 24.06], [-3.89, 3.96, 6.76], [-1.95, 6.71, 6.75], [-1.94, 6.35, 8.6], [-1.95, 4.57, 8.61], [-3.9, 6.71, 8.63], [-3.89, 4.12, 10.63], [-1.95, 6.69, 10.61], [-1.95, 6.36, 12.54], [-1.95, 4.58, 12.54], [-3.9, 6.68, 12.54], [-3.9, 4.15, 14.49], [-1.95, 6.68, 14.49], [-1.95, 6.36, 16.43], [-1.95, 4.58, 16.43], [-3.9, 6.68, 16.43], [-3.9, 4.15, 18.38], [-1.95, 6.68, 18.38], [-1.95, 6.27, 20.3], [-1.99, 4.5, 20.28], [-3.93, 6.65, 20.27], [-3.92, 4.02, 22.41], [-2.15, 6.51, 22.25], [-2.03, 6.2, 24.16], [-2.13, 4.41, 24.11], [-4.09, 6.61, 24.3], [-3.89, 8.09, 6.76], [-5.85, 6.71, 6.75], [-5.84, 6.35, 8.6], [-5.85, 4.57, 8.61], [-7.79, 6.71, 8.63], [-3.89, 8.25, 10.63], [-5.85, 6.69, 10.61], [-5.84, 6.36, 12.54], [-5.84, 4.58, 12.54], [-7.79, 6.68, 12.54], [-3.9, 8.28, 14.49], [-5.84, 6.68, 14.49], [-5.84, 6.36, 16.43], [-5.84, 4.58, 16.43], [-7.79, 6.68, 16.43], [-3.9, 8.28, 18.38], [-5.84, 6.68, 18.38], [-5.82, 6.29, 20.29], [-5.91, 4.54, 20.33], [-7.75, 6.78, 20.32], [-3.88, 8.16, 22.3], [-5.85, 6.62, 22.25], [-5.87, 6.11, 24.08], [-5.92, 4.36, 24.03], [-7.63, 6.84, 24.21], [-7.78, 12.23, 6.76], [1.95, 2.58, 6.75], [1.95, 2.21, 8.6], [-9.74, 8.7, 8.61], [-0.0, 2.58, 8.63], [-7.78, 12.38, 10.63], [1.94, 2.56, 10.61], [1.95, 2.23, 12.54], [-9.74, 8.71, 12.54], [-0.0, 2.54, 12.54], [-0.0, 0.02, 14.49], [1.95, 2.54, 14.49], [1.95, 2.23, 16.43], [-9.74, 8.71, 16.43], [-0.0, 2.54, 16.43], [-0.0, 0.02, 18.38], [1.95, 2.54, 18.38], [1.93, 2.34, 20.33], [-9.65, 8.81, 20.36], [0.01, 2.51, 20.34], [0.14, 0.22, 22.18], [1.96, 2.6, 22.3], [2.26, 2.58, 24.17], [-9.61, 8.95, 24.4], [-0.09, 2.49, 24.18], [0.01, 3.96, 6.76], [-1.95, 2.58, 6.75], [-1.94, 2.21, 8.6], [1.94, 4.57, 8.61], [-0.0, 6.71, 8.63], [0.01, 4.12, 10.63], [-1.95, 2.56, 10.61], [-1.95, 2.23, 12.54], [1.95, 4.58, 12.54], [-0.0, 6.68, 12.54], [-0.0, 4.15, 14.49], [-1.95, 2.54, 14.49], [-1.95, 2.23, 16.43], [1.95, 4.58, 16.43], [-0.0, 6.68, 16.43], [-0.0, 4.15, 18.38], [-1.95, 2.54, 18.38], [-1.96, 2.22, 20.32], [1.96, 4.57, 20.29], [-0.04, 6.59, 20.31], [0.04, 4.24, 22.5], [-2.03, 2.42, 22.26], [-1.86, 2.25, 24.17], [1.9, 4.53, 24.22], [-0.2, 6.43, 24.17], [-8.92, 8.12, 48.72], [-5.6, 10.39, 49.25], [-5.93, 6.97, 47.41], [-7.46, 8.39, 47.39], [-8.65, 8.21, 45.68], [-5.54, 10.46, 45.7], [-6.7, 10.28, 44.0], [-7.48, 8.4, 44.0], [-8.65, 8.21, 42.31], [-5.53, 10.46, 42.31], [-6.7, 10.28, 40.61], [-7.48, 8.4, 40.61], [-8.65, 8.21, 38.91], [-5.53, 10.46, 38.91], [-5.92, 6.98, 37.22], [-7.48, 8.4, 37.21], [-8.65, 8.21, 35.52], [-5.53, 10.46, 35.52], [-6.7, 10.28, 33.82], [-7.48, 8.4, 33.82], [-8.65, 8.21, 32.13], [-5.53, 10.46, 32.12], [-6.71, 10.28, 30.44], [-7.49, 8.39, 30.44], [-8.65, 8.19, 28.73], [-5.55, 10.46, 28.76], [-6.69, 10.26, 27.02], [-7.5, 8.34, 27.02], [1.99, 3.16, 48.72], [-10.28, 9.57, 49.25], [-6.71, 10.28, 47.41], [-8.24, 11.7, 47.39], [2.25, 3.26, 45.68], [-10.21, 9.64, 45.7], [0.31, 1.19, 44.0], [-8.26, 11.7, 44.0], [2.26, 3.26, 42.31], [-10.2, 9.64, 42.31], [0.31, 1.19, 40.61], [-8.26, 11.7, 40.61], [2.26, 3.26, 38.91], [-10.2, 9.64, 38.91], [-6.7, 10.28, 37.22], [-8.26, 11.7, 37.21], [2.26, 3.26, 35.52], [-10.2, 9.64, 35.52], [0.31, 1.19, 33.82], [-8.26, 11.7, 33.82], [2.26, 3.26, 32.13], [-10.2, 9.64, 32.12], [0.3, 1.18, 30.44], [-8.27, 11.69, 30.43], [2.25, 3.23, 28.72], [-10.2, 9.61, 28.71], [0.02, 1.06, 27.34], [-8.38, 11.6, 26.92], [-3.46, 5.64, 48.72], [-4.04, 3.78, 49.25], [-0.47, 4.49, 47.41], [-2.0, 5.91, 47.39], [-3.2, 5.74, 45.68], [-3.98, 3.85, 45.7], [-5.14, 3.67, 44.0], [-2.02, 5.92, 44.0], [-3.2, 5.74, 42.31], [-3.97, 3.85, 42.31], [-5.14, 3.67, 40.61], [-2.02, 5.92, 40.61], [-3.2, 5.74, 38.91], [-3.97, 3.85, 38.91], [-0.47, 4.5, 37.22], [-2.02, 5.92, 37.21], [-3.2, 5.74, 35.52], [-3.97, 3.85, 35.52], [-5.14, 3.67, 33.82], [-2.02, 5.92, 33.82], [-3.2, 5.74, 32.13], [-3.97, 3.85, 32.12], [-5.14, 3.68, 30.45], [-2.02, 5.93, 30.43], [-3.19, 5.76, 28.72], [-3.92, 3.87, 28.76], [-1.46, 7.77, 27.43], [-2.01, 5.91, 26.94], [-2.68, 2.33, 48.72], [0.63, 4.61, 49.25], [0.31, 1.19, 47.41], [-1.22, 2.61, 47.39], [-2.42, 2.43, 45.68], [0.7, 4.68, 45.7], [-0.47, 4.5, 44.0], [-1.25, 2.61, 44.0], [-2.42, 2.43, 42.31], [0.7, 4.68, 42.31], [-0.47, 4.5, 40.61], [-1.25, 2.61, 40.61], [-2.42, 2.43, 38.91], [0.7, 4.68, 38.91], [0.31, 1.19, 37.22], [-1.25, 2.61, 37.21], [-2.42, 2.43, 35.52], [0.7, 4.68, 35.52], [-0.47, 4.5, 33.82], [-1.25, 2.61, 33.82], [-2.42, 2.43, 32.13], [0.7, 4.68, 32.12], [-0.47, 4.5, 30.45], [-1.24, 2.61, 30.43], [-2.41, 2.43, 28.72], [0.74, 4.67, 28.75], [-0.69, 4.43, 27.38], [-1.31, 2.58, 26.91], [-4.24, 8.95, 48.72], [-4.82, 7.09, 49.25], [-5.15, 3.67, 47.41], [-6.68, 5.09, 47.39], [-3.98, 9.04, 45.68], [-4.76, 7.16, 45.7], [-5.92, 6.98, 44.0], [-6.7, 5.09, 44.0], [-3.97, 9.04, 42.31], [-4.75, 7.16, 42.31], [-5.92, 6.98, 40.61], [-6.7, 5.09, 40.61], [-3.97, 9.04, 38.91], [-4.75, 7.16, 38.91], [-5.14, 3.67, 37.22], [-6.7, 5.09, 37.21], [-3.97, 9.04, 35.52], [-4.75, 7.16, 35.52], [-5.92, 6.98, 33.82], [-6.7, 5.09, 33.82], [-3.97, 9.04, 32.13], [-4.75, 7.16, 32.12], [-5.93, 6.98, 30.45], [-6.7, 5.1, 30.43], [-4.0, 9.07, 28.74], [-4.72, 7.17, 28.74], [-6.19, 6.9, 27.41], [-6.74, 5.03, 26.94]], "relaxed_positions_A": [[-7.78, 8.09, 6.76], [-5.85, 10.85, 6.75], [-5.84, 10.48, 8.6], [-5.85, 8.7, 8.61], [-7.79, 10.84, 8.63], [-7.78, 8.25, 10.63], [-5.85, 10.82, 10.61], [-5.84, 10.5, 12.54], [-5.84, 8.71, 12.54], [-7.79, 10.81, 12.54], [-7.79, 8.28, 14.49], [-5.84, 10.81, 14.49], [-5.84, 10.5, 16.43], [-5.84, 8.71, 16.43], [-7.79, 10.81, 16.43], [-7.79, 8.28, 18.38], [-5.84, 10.81, 18.38], [-5.81, 10.56, 20.37], [-5.81, 8.79, 20.37], [-7.75, 10.89, 20.38], [-7.68, 8.38, 22.14], [-9.61, 6.83, 22.32], [-9.49, 7.09, 24.33], [-5.87, 10.41, 25.91], [-7.69, 10.9, 24.05], [-3.89, 3.96, 6.76], [-1.95, 6.71, 6.75], [-1.94, 6.35, 8.6], [-1.95, 4.57, 8.61], [-3.9, 6.71, 8.63], [-3.89, 4.12, 10.63], [-1.95, 6.69, 10.61], [-1.95, 6.36, 12.54], [-1.95, 4.58, 12.54], [-3.9, 6.68, 12.54], [-3.9, 4.15, 14.49], [-1.95, 6.68, 14.49], [-1.95, 6.36, 16.43], [-1.95, 4.58, 16.43], [-3.9, 6.68, 16.43], [-3.9, 4.15, 18.38], [-1.95, 6.68, 18.38], [-1.95, 6.28, 20.3], [-1.99, 4.51, 20.28], [-3.93, 6.65, 20.27], [-3.89, 4.04, 22.4], [-2.15, 6.51, 22.25], [-2.01, 6.21, 24.14], [-2.12, 4.42, 24.12], [-4.1, 6.6, 24.3], [-3.89, 8.09, 6.76], [-5.85, 6.71, 6.75], [-5.84, 6.35, 8.6], [-5.85, 4.57, 8.61], [-7.79, 6.71, 8.63], [-3.89, 8.25, 10.63], [-5.85, 6.69, 10.61], [-5.84, 6.36, 12.54], [-5.84, 4.58, 12.54], [-7.79, 6.68, 12.54], [-3.9, 8.28, 14.49], [-5.84, 6.68, 14.49], [-5.84, 6.36, 16.43], [-5.84, 4.58, 16.43], [-7.79, 6.68, 16.43], [-3.9, 8.28, 18.38], [-5.84, 6.68, 18.38], [-5.83, 6.3, 20.29], [-5.91, 4.54, 20.34], [-7.76, 6.75, 20.32], [-3.89, 8.17, 22.29], [-5.84, 6.61, 22.25], [-5.86, 6.09, 24.07], [-5.9, 4.34, 24.04], [-7.64, 6.8, 24.18], [-7.78, 12.23, 6.76], [1.95, 2.58, 6.75], [1.95, 2.21, 8.6], [-9.74, 8.7, 8.61], [-0.0, 2.58, 8.63], [-7.78, 12.38, 10.63], [1.94, 2.56, 10.61], [1.95, 2.23, 12.54], [-9.74, 8.71, 12.54], [0.0, 2.54, 12.54], [0.0, 0.02, 14.49], [1.95, 2.54, 14.49], [1.95, 2.23, 16.43], [-9.74, 8.71, 16.43], [0.0, 2.54, 16.43], [0.0, 0.02, 18.38], [1.95, 2.54, 18.38], [1.95, 2.32, 20.33], [-9.65, 8.79, 20.36], [0.01, 2.51, 20.32], [0.13, 0.22, 22.23], [1.94, 2.59, 22.3], [2.23, 2.54, 24.16], [-9.66, 8.91, 24.35], [-0.07, 2.5, 24.2], [0.01, 3.96, 6.76], [-1.95, 2.58, 6.75], [-1.94, 2.21, 8.6], [1.94, 4.57, 8.61], [-0.0, 6.71, 8.63], [0.01, 4.12, 10.63], [-1.95, 2.56, 10.61], [-1.95, 2.23, 12.54], [1.95, 4.58, 12.54], [0.0, 6.68, 12.54], [0.0, 4.15, 14.49], [-1.95, 2.54, 14.49], [-1.95, 2.23, 16.43], [1.95, 4.58, 16.43], [0.0, 6.68, 16.43], [0.0, 4.15, 18.38], [-1.95, 2.54, 18.38], [-1.94, 2.22, 20.31], [1.96, 4.57, 20.29], [-0.04, 6.6, 20.32], [0.04, 4.24, 22.49], [-2.02, 2.44, 22.27], [-1.85, 2.24, 24.16], [1.92, 4.54, 24.19], [-0.18, 6.42, 24.17], [-8.91, 8.15, 48.75], [-5.6, 10.42, 49.28], [-5.92, 7.0, 47.44], [-7.45, 8.42, 47.42], [-8.65, 8.24, 45.71], [-5.53, 10.49, 45.73], [-6.7, 10.31, 44.03], [-7.47, 8.43, 44.03], [-8.64, 8.24, 42.33], [-5.52, 10.49, 42.33], [-6.7, 10.31, 40.64], [-7.47, 8.43, 40.64], [-8.64, 8.24, 38.94], [-5.52, 10.49, 38.94], [-5.92, 7.0, 37.24], [-7.47, 8.43, 37.24], [-8.64, 8.24, 35.55], [-5.52, 10.49, 35.55], [-6.7, 10.31, 33.85], [-7.47, 8.43, 33.85], [-8.64, 8.24, 32.15], [-5.52, 10.49, 32.15], [-6.7, 10.3, 30.47], [-7.49, 8.42, 30.46], [-8.65, 8.21, 28.76], [-5.56, 10.48, 28.77], [-6.68, 10.23, 27.03], [-7.55, 8.34, 26.99], [2.0, 3.19, 48.75], [-10.27, 9.6, 49.28], [-6.7, 10.31, 47.44], [-8.23, 11.73, 47.42], [2.26, 3.28, 45.71], [-10.2, 9.67, 45.73], [0.32, 1.22, 44.03], [-8.25, 11.73, 44.03], [2.26, 3.28, 42.33], [-10.2, 9.67, 42.33], [0.32, 1.22, 40.64], [-8.25, 11.73, 40.64], [2.26, 3.28, 38.94], [-10.2, 9.67, 38.94], [-6.7, 10.31, 37.24], [-8.25, 11.73, 37.24], [2.26, 3.28, 35.55], [-10.2, 9.67, 35.55], [0.32, 1.22, 33.85], [-8.25, 11.73, 33.85], [2.26, 3.28, 32.15], [-10.2, 9.67, 32.15], [0.31, 1.2, 30.47], [-8.26, 11.71, 30.45], [2.26, 3.26, 28.75], [-10.2, 9.62, 28.75], [0.03, 1.07, 27.37], [-8.36, 11.6, 26.92], [-3.46, 5.67, 48.75], [-4.04, 3.81, 49.28], [-0.47, 4.52, 47.44], [-2.0, 5.94, 47.42], [-3.19, 5.76, 45.71], [-3.97, 3.88, 45.73], [-5.14, 3.7, 44.03], [-2.02, 5.95, 44.03], [-3.19, 5.76, 42.33], [-3.97, 3.88, 42.33], [-5.14, 3.7, 40.64], [-2.02, 5.95, 40.64], [-3.19, 5.76, 38.94], [-3.97, 3.88, 38.94], [-0.46, 4.52, 37.24], [-2.02, 5.95, 37.24], [-3.19, 5.76, 35.55], [-3.97, 3.88, 35.55], [-5.14, 3.7, 33.85], [-2.02, 5.95, 33.85], [-3.19, 5.76, 32.15], [-3.97, 3.88, 32.15], [-5.14, 3.71, 30.48], [-2.01, 5.96, 30.45], [-3.19, 5.79, 28.75], [-3.92, 3.89, 28.79], [-1.48, 7.79, 27.47], [-2.02, 5.93, 26.95], [-2.68, 2.36, 48.75], [0.64, 4.64, 49.28], [0.31, 1.22, 47.44], [-1.22, 2.64, 47.42], [-2.42, 2.46, 45.71], [0.7, 4.71, 45.73], [-0.46, 4.52, 44.03], [-1.24, 2.64, 44.03], [-2.41, 2.46, 42.33], [0.71, 4.71, 42.33], [-0.46, 4.52, 40.64], [-1.24, 2.64, 40.64], [-2.41, 2.46, 38.94], [0.71, 4.71, 38.94], [0.32, 1.22, 37.24], [-1.24, 2.64, 37.24], [-2.41, 2.46, 35.55], [0.71, 4.71, 35.55], [-0.46, 4.52, 33.85], [-1.24, 2.64, 33.85], [-2.41, 2.46, 32.15], [0.71, 4.71, 32.15], [-0.47, 4.52, 30.48], [-1.24, 2.63, 30.45], [-2.41, 2.46, 28.76], [0.74, 4.69, 28.78], [-0.69, 4.44, 27.41], [-1.31, 2.59, 26.92], [-4.24, 8.98, 48.75], [-4.82, 7.12, 49.28], [-5.14, 3.7, 47.44], [-6.67, 5.12, 47.42], [-3.97, 9.07, 45.71], [-4.75, 7.19, 45.73], [-5.92, 7.0, 44.03], [-6.69, 5.12, 44.03], [-3.97, 9.07, 42.33], [-4.74, 7.19, 42.33], [-5.92, 7.0, 40.64], [-6.69, 5.12, 40.64], [-3.97, 9.07, 38.94], [-4.74, 7.19, 38.94], [-5.14, 3.7, 37.24], [-6.69, 5.12, 37.24], [-3.97, 9.07, 35.55], [-4.74, 7.19, 35.55], [-5.92, 7.0, 33.85], [-6.69, 5.12, 33.85], [-3.97, 9.07, 32.15], [-4.74, 7.19, 32.15], [-5.93, 7.01, 30.48], [-6.7, 5.13, 30.45], [-4.0, 9.09, 28.78], [-4.73, 7.2, 28.76], [-6.21, 6.91, 27.46], [-6.77, 5.05, 26.94]], "largest_force_eV_per_A": 0.065}, "notes_on_the_results": {"warnings": ["The joined cell has rearranged, moving an atom of O in PbTiO₃ by 2.4 Å, and another search could end elsewhere."]}, "run_times": ["structure search with the learned potential PET-MAD and D3 (265 atoms): 624 s on 16 vCPUs (AMD EPYC).", "r²SCAN+rVV10 potentials and edges of a bulk crystal in our DFT code, 2 runs (2 to 5 atoms): 4 s each on 16 vCPUs (AMD EPYC).", "HSE06 band edges of a bulk crystal in our DFT code, 2 runs (2 to 5 atoms): 8 to 10 s each on 16 vCPUs (AMD EPYC, Intel Xeon).", "r²SCAN+rVV10 relaxation of a slab in our DFT code, 5 runs (125 to 265 atoms): 94 to 1,502 s each on 16 vCPUs (AMD EPYC, Intel Xeon).", "r²SCAN+rVV10 single point of a slab in our DFT code, 5 runs (125 to 265 atoms): 44 to 464 s each on 16 vCPUs (AMD EPYC, Intel Xeon)."]}